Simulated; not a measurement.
{"material": "Amm2 BaTiO₃(100) on Fm-3m SnF₃(100)", "family": "junctions of semiconductors and insulators", "design": {"substrate": "SnF3", "film": "BaTiO3 Amm2", "fit": 1}, "method": "One abrupt interface between two stoichiometric slabs in vacuum, at 0 K, with the film strained to the substrate. The bulk runs that line the slabs up are on that build too, but HSE06's edges are from an earlier one, and keep the places that they have there against the middle of r²SCAN+rVV10's gap. Indices are on the axes of each space group's standard setting. Each crystal was relaxed beforehand in r²SCAN+rVV10 in VASP. The learned potential PET-MAD ranked its faces and endings, and with D3 chose the arrangement, and but for magnetic metals and some other magnets set the film's thinning and inner displacements and each slab's far face, which DFT at first holds as they are. On earlier builds of our DFT code (PAW, 480 eV, dipole correction), r²SCAN+rVV10 first relaxed up to 6 Å on each side of the interface, and the same atoms of each slab alone, for up to three pairs of endings. The reported pair is the one that then had the highest work of separation less the cost of its two cuts, which is the potential's less what the bare slabs gain in DFT. Our DFT code's own optimiser moved every atom of the film, in the joined cell and alone, and the substrate's outer layers in the joined cell. The bare substrate stayed as it was. In the joined cell the film also started from the evenly strained crystal's heights, and the lower result counts. Band edges are those of the unstrained bulk crystals in HSE06, plus any spin–orbit shift, lined up by the atoms' potentials in each slab's middle, and followed to the interface along any field there. The spin–orbit shifts of SnF₃ and BaTiO₃ are from r²SCAN in VASP.", "check_against_measurements": {"summary": "The valence offsets were compared with published measurements on 103 pairs, whatever face was measured, and the conduction offsets on 40, many of them derived from measured gaps. They were 0.91 and 0.93 eV off (root mean square). Half of the valence offsets were within 0.38 eV, but 19 missed by over 1 eV, and the worst by 3.9 eV. Sorted afterwards, those with a face that is said to be made neutral by a partly filled plane, or with a warning of a field, did no better than predicting no change, and those with a gap of over 6 eV were about 1.2 eV off. The work and the dipole are unchecked. About a fifth of the library was added after this comparison: most of its magnets, ordered alloys and semimetals, every crystal of over 24 atoms, and those with Pr, Nd or a noble gas.", "properties": {"valence offset": {"bar": "missed, with a mean error in a change of 0.92 eV, against a bar of 0.35 and 1.76 for predicting no change", "least_change_taken_as_resolved": "0.95 eV"}, "conduction offset": {"bar": "missed, with a mean error in a change of 0.70 eV, against a bar of 0.35 and 1.42 for predicting no change", "least_change_taken_as_resolved": "0.95 eV"}}}, "known_limit": "Our DFT code often warns that a k-mesh, which is shifted off Γ, lacks the crystal's symmetry. For 107 bulk crystals with that warning, the HSE06 gaps were within 0.1 eV of VASP's. Its effect on the slabs is untested.", "warnings": ["Nothing tests how far the two crystals would react in time, or whether this interface could be grown. Other faces, endings or oxygen contents can give very different values."], "caution": "Some of these results are doubtful; see the notes after them.", "substrate": {"formula": "SnF3", "space_group": "Fm-3m", "lattice_lengths_A": [8.683, 8.683, 8.683], "face": "(100)", "cells_in_the_ending": 1, "outer_planes_before_relaxing": "F, Sn₂F₄ at 2.0 Å", "on_the_relaxed_bare_face": "each element's outermost atom lies at a depth of 0.0 Å for F and 1.7 Å for Sn", "hse06_gap_eV": 3.97, "r2scan_rvv10_gap_without_spin_orbit_coupling_eV": 3.2, "spin_orbit_coupling_included": true, "bare_ionisation_energy_eV": 8.1, "bare_electron_affinity_eV": 4.14}, "film": {"formula": "BaTiO3", "space_group": "Amm2", "lattice_lengths_A": [3.972, 5.668, 5.683], "face": "(100)", "cells_in_the_ending": 1, "outer_planes_before_relaxing": "TiO₂, BaO at 2.0 Å", "on_the_relaxed_bare_face": "each element's outermost atom lies at a depth of 0.0 Å for O, 0.1 Å for Ti and 2.0 Å for Ba", "note": "The lattice lengths are the unstrained crystal's, and the bare levels the strained film's.", "hse06_gap_eV": 3.52, "r2scan_rvv10_gap_without_spin_orbit_coupling_eV": 2.44, "spin_orbit_coupling_included": true, "bare_ionisation_energy_eV": 7.5, "bare_electron_affinity_eV": 3.99}, "fit": "5 cells of BaTiO₃(100) on 2 of SnF₃(100), with [01-3] along [001], in 75.4 Å² and 205 atoms; the film is strained by −3.1% and −3.4% in the plane, and started at +5.1% along its normal", "values": {"valence_offset_eV": null, "conduction_offset_eV": null, "work_of_separation_J_per_m2": null, "shortest_distance_across_A": 2.02, "interface_dipole_eV": null, "alignment": null}, "standard_errors": {}, "definitions": {"valence_offset_eV": "The film's valence edge less the substrate's.", "conduction_offset_eV": "The film's conduction edge less the substrate's.", "work_of_separation_J_per_m2": "The energy to part the interface into two relaxed slabs, with the film still strained.", "shortest_distance_across_A": "The shortest distance between an atom of the substrate and one of the film.", "interface_dipole_eV": "How far joining raises the film's levels against the substrate's, from where a common vacuum level puts them."}, "search": ["SnF₃ ends, before relaxing and in one cell of its face, in F, Sn₂F₄ at 2.0 Å", "BaTiO₃ ends, before relaxing and in one cell of its face, in TiO₂, BaO at 2.0 Å"], "other_endings": ["ranked 1.20 J/m² behind, while the films were nearly rigid, was the pair with BaTiO₃ ending in BaO, TiO₂ at 2.0 Å", "only the first pair of endings had its film freed, so the others' values aren't given"], "bonding": "shortest distance across 2.02 Å (Ti–F, the film's atom first); contacts within 1.17 times their covalent radii and 0.7 Å of both atoms' shortest: Ti–F 6.6 per nm² at 2.02–2.26 Å, O–Sn 6.6 per nm² at 2.05–2.11 Å", "structure": {"cell_A": [[6.14, 6.14, 0.0], [-6.14, 6.14, 0.0], [0.0, 0.0, 53.76]], "symbols": "F Sn Sn F F F F F F Sn Sn F F F F F F Sn Sn F F F F F F Sn Sn F F F F F F Sn Sn F F F F F F Sn Sn F F F F F F Sn Sn F F F F F F Sn Sn F F F F F F Sn Sn F F F F F F Sn Sn F F F F F Ba O Ti O O Ba O Ti O O Ba O Ti O O Ba O Ti O O Ba O Ti O O Ba O Ti O O Ba O Ti O O Ba O Ti O O Ba O Ti O O Ba O Ti O O Ba O Ti O O Ba O Ti O O Ba O Ti O O Ba O Ti O O Ba O Ti O O Ba O Ti O O Ba O Ti O O Ba O Ti O O Ba O Ti O O Ba O Ti O O Ba O Ti O O Ba O Ti O O Ba O Ti O O Ba O Ti O O Ba O Ti O O", "substrate_atoms": 80, "positions_from_the_learned_potential_A": [[-0.05, 6.34, 7.08], [-0.01, 11.93, 8.91], [-3.06, 8.77, 8.76], [-1.42, 7.16, 9.41], [1.42, 4.4, 8.7], [-1.43, 10.53, 8.74], [-4.74, 7.17, 9.37], [0.01, 5.29, 10.83], [-3.07, 9.19, 10.91], [3.07, 3.07, 12.94], [-0.0, 6.14, 12.94], [1.67, 4.47, 12.94], [-1.67, 7.81, 12.94], [-4.47, 7.81, 12.94], [4.47, 4.47, 12.94], [3.07, 3.07, 14.92], [-0.0, 6.14, 15.29], [0.0, 0.0, 17.28], [3.07, 3.07, 17.28], [-1.4, 7.54, 17.28], [1.4, 4.74, 17.28], [4.74, 4.74, 17.28], [-4.74, 7.54, 17.28], [0.0, 0.0, 19.26], [3.07, 3.07, 19.63], [3.07, 3.07, 21.62], [0.0, 0.0, 21.62], [1.67, 4.47, 21.62], [-1.67, 7.81, 21.62], [1.67, 1.67, 21.62], [4.47, 4.47, 21.62], [3.13, 3.18, 23.56], [0.25, 2.77, 23.61], [0.4, 1.4, 24.95], [3.22, 4.37, 26.0], [-1.46, 7.84, 26.16], [1.28, 5.08, 25.19], [5.42, 6.32, 23.77], [1.5, 2.63, 26.18], [-5.92, 5.96, 26.21], [-0.05, 0.2, 7.08], [-0.01, 5.79, 8.91], [3.08, 8.77, 8.76], [4.72, 7.16, 9.41], [1.42, 10.54, 8.7], [-1.43, 4.39, 8.74], [1.4, 7.17, 9.37], [0.01, 11.43, 10.83], [3.07, 9.19, 10.91], [3.07, 9.21, 12.94], [6.14, 6.14, 12.94], [-4.47, 4.47, 12.94], [4.47, 7.81, 12.94], [1.67, 7.81, 12.94], [-1.67, 4.47, 12.94], [3.07, 9.21, 14.92], [6.14, 6.14, 15.29], [0.0, 6.14, 17.28], [3.07, 9.21, 17.28], [4.74, 7.54, 17.28], [1.4, 10.88, 17.28], [-1.4, 4.74, 17.28], [1.4, 7.54, 17.28], [0.0, 6.14, 19.26], [3.07, 9.21, 19.63], [-3.07, 3.07, 21.62], [0.0, 6.14, 21.62], [-4.47, 4.47, 21.62], [-1.67, 1.67, 21.62], [1.67, 7.81, 21.62], [-1.67, 4.47, 21.62], [3.13, 9.12, 23.56], [-0.67, 6.23, 23.87], [-0.05, 6.45, 25.77], [2.71, 9.03, 25.82], [-1.19, 2.18, 25.8], [-4.18, 6.63, 24.28], [-1.41, 5.02, 26.17], [0.96, 7.97, 24.88], [2.94, 6.81, 26.07], [-3.49, 6.82, 46.68], [0.2, 11.73, 46.67], [0.19, 11.73, 44.78], [0.81, 1.29, 44.71], [-4.1, 4.97, 44.72], [-3.48, 6.82, 42.64], [0.2, 11.73, 42.6], [0.23, 11.75, 40.72], [0.79, 1.26, 40.54], [-4.13, 4.95, 40.54], [-3.48, 6.82, 38.56], [0.19, 11.72, 38.38], [0.23, 11.75, 36.55], [0.79, 1.26, 36.36], [-4.13, 4.95, 36.36], [-3.48, 6.82, 34.38], [0.19, 11.72, 34.21], [0.19, 11.72, 32.33], [0.8, 1.29, 32.23], [-4.1, 4.96, 32.23], [-3.49, 6.84, 30.25], [0.21, 11.67, 30.14], [0.28, 11.7, 28.24], [0.8, 1.28, 28.34], [-4.07, 4.98, 28.14], [1.42, 9.28, 46.68], [-1.03, 8.05, 46.67], [-1.03, 8.05, 44.78], [-0.41, 9.89, 44.71], [0.81, 7.43, 44.72], [1.43, 9.28, 42.64], [-1.03, 8.04, 42.6], [-1.0, 8.07, 40.72], [-0.44, 9.86, 40.54], [0.78, 7.4, 40.54], [1.43, 9.28, 38.56], [-1.04, 8.04, 38.38], [-1.0, 8.07, 36.55], [-0.44, 9.86, 36.36], [0.78, 7.4, 36.36], [1.43, 9.28, 34.38], [-1.04, 8.04, 34.21], [-1.03, 8.06, 32.33], [-0.41, 9.88, 32.25], [0.82, 7.42, 32.23], [1.45, 9.27, 30.17], [-0.93, 8.08, 30.12], [-1.13, 8.16, 28.22], [-0.35, 9.85, 28.09], [0.66, 7.13, 27.55], [0.2, 5.59, 46.68], [-2.26, 4.36, 46.67], [-2.26, 4.36, 44.78], [-1.64, 6.2, 44.71], [-0.42, 3.75, 44.72], [0.2, 5.6, 42.64], [-2.26, 4.36, 42.6], [-2.23, 4.39, 40.72], [-1.67, 6.17, 40.54], [-0.45, 3.72, 40.54], [0.2, 5.59, 38.56], [-2.27, 4.35, 38.38], [-2.23, 4.39, 36.55], [-1.67, 6.17, 36.36], [-0.45, 3.72, 36.36], [0.2, 5.59, 34.38], [-2.27, 4.35, 34.21], [-2.27, 4.36, 32.33], [-1.63, 6.19, 32.22], [-0.42, 3.74, 32.23], [0.2, 5.61, 30.21], [-2.28, 4.32, 30.15], [-2.2, 4.53, 28.28], [-1.68, 6.22, 28.41], [-0.42, 3.73, 28.27], [-1.03, 1.91, 46.68], [2.65, 6.82, 46.67], [2.65, 6.82, 44.78], [3.27, 8.66, 44.71], [4.5, 6.2, 44.72], [-1.02, 1.91, 42.64], [2.65, 6.82, 42.6], [2.68, 6.84, 40.72], [3.25, 8.63, 40.54], [4.46, 6.18, 40.54], [-1.02, 1.91, 38.56], [2.64, 6.81, 38.38], [2.68, 6.84, 36.55], [3.25, 8.63, 36.36], [4.46, 6.18, 36.36], [-1.02, 1.91, 34.38], [2.64, 6.81, 34.21], [2.63, 6.82, 32.37], [3.26, 8.64, 32.22], [4.48, 6.19, 32.2], [-1.07, 1.88, 30.2], [2.54, 6.77, 29.99], [2.77, 6.76, 28.14], [3.15, 8.61, 28.04], [4.48, 6.14, 28.21], [3.88, 4.37, 46.68], [1.43, 3.13, 46.67], [1.42, 3.14, 44.78], [2.04, 4.98, 44.71], [-2.87, 8.66, 44.72], [3.89, 4.37, 42.64], [1.42, 3.13, 42.6], [1.46, 3.16, 40.72], [2.02, 4.95, 40.54], [-2.9, 8.63, 40.54], [3.89, 4.36, 38.56], [1.42, 3.13, 38.38], [1.46, 3.16, 36.55], [2.02, 4.95, 36.36], [-2.9, 8.63, 36.36], [3.89, 4.36, 34.38], [1.42, 3.13, 34.21], [1.41, 3.14, 32.33], [2.04, 4.97, 32.24], [-2.86, 8.65, 32.23], [3.88, 4.37, 30.21], [1.43, 3.19, 30.17], [1.29, 3.06, 28.3], [2.12, 4.83, 27.83], [-2.85, 8.67, 28.24]], "relaxed_positions_A": [[-0.05, 6.34, 7.08], [-0.01, 11.93, 8.91], [-3.06, 8.77, 8.76], [-1.42, 7.16, 9.41], [1.42, 4.4, 8.7], [-1.43, 10.53, 8.74], [-4.74, 7.17, 9.37], [0.01, 5.29, 10.83], [-3.07, 9.19, 10.91], [3.07, 3.07, 12.94], [-0.0, 6.14, 12.94], [1.67, 4.47, 12.94], [-1.67, 7.81, 12.94], [-4.47, 7.81, 12.94], [4.47, 4.47, 12.94], [3.07, 3.07, 14.92], [-0.0, 6.14, 15.29], [0.0, 0.0, 17.28], [3.07, 3.07, 17.28], [-1.4, 7.54, 17.28], [1.4, 4.74, 17.28], [4.74, 4.74, 17.28], [-4.74, 7.54, 17.28], [0.0, 0.0, 19.26], [3.07, 3.07, 19.63], [3.07, 3.07, 21.62], [0.0, 0.0, 21.62], [1.67, 4.47, 21.62], [-1.67, 7.81, 21.62], [1.67, 1.67, 21.62], [4.47, 4.47, 21.62], [3.11, 3.01, 23.58], [-0.0, 3.0, 23.57], [-0.1, 1.5, 24.78], [2.79, 4.06, 25.58], [-1.81, 8.87, 26.11], [0.47, 4.34, 26.2], [4.56, 6.71, 23.92], [1.57, 2.14, 25.65], [-6.5, 6.35, 26.25], [-0.05, 0.2, 7.08], [-0.01, 5.79, 8.91], [3.08, 8.77, 8.76], [4.72, 7.16, 9.41], [1.42, 10.54, 8.7], [-1.43, 4.39, 8.74], [1.4, 7.17, 9.37], [0.01, 11.43, 10.83], [3.07, 9.19, 10.91], [3.07, 9.21, 12.94], [6.14, 6.14, 12.94], [-4.47, 4.47, 12.94], [4.47, 7.81, 12.94], [1.67, 7.81, 12.94], [-1.67, 4.47, 12.94], [3.07, 9.21, 14.92], [6.14, 6.14, 15.29], [-0.0, 6.14, 17.28], [3.07, 9.21, 17.28], [4.74, 7.54, 17.28], [1.4, 10.88, 17.28], [-1.4, 4.74, 17.28], [1.4, 7.54, 17.28], [-0.0, 6.14, 19.26], [3.07, 9.21, 19.63], [-3.07, 3.07, 21.62], [-0.0, 6.14, 21.62], [-4.47, 4.47, 21.62], [-1.67, 1.67, 21.62], [1.67, 7.81, 21.62], [-1.67, 4.47, 21.62], [3.05, 9.25, 23.67], [-0.48, 6.57, 25.05], [-0.47, 6.23, 26.93], [2.63, 9.38, 25.7], [-1.57, 2.6, 25.78], [-5.12, 6.39, 23.75], [-2.78, 5.07, 25.99], [0.9, 9.92, 25.16], [2.14, 7.48, 26.0], [-4.17, 7.58, 46.71], [-0.49, 12.49, 46.68], [-0.49, 12.49, 44.79], [0.12, 2.05, 44.71], [-4.79, 5.74, 44.71], [-4.17, 7.58, 42.66], [-0.49, 12.49, 42.58], [-0.49, 12.49, 40.69], [0.12, 2.05, 40.56], [-4.79, 5.74, 40.56], [-4.17, 7.58, 38.56], [-0.49, 12.49, 38.43], [-0.49, 12.49, 36.57], [0.12, 2.05, 36.41], [-4.79, 5.74, 36.41], [-4.18, 7.57, 34.42], [-0.49, 12.49, 34.24], [-0.49, 12.49, 32.38], [0.13, 2.06, 32.24], [-4.78, 5.73, 32.25], [-4.15, 7.58, 30.26], [-0.49, 12.49, 30.16], [-0.49, 12.47, 28.28], [0.09, 2.06, 28.22], [-4.77, 5.78, 28.24], [0.74, 10.03, 46.71], [-1.72, 8.81, 46.68], [-1.72, 8.81, 44.79], [-1.1, 10.65, 44.71], [0.12, 8.19, 44.71], [0.74, 10.03, 42.66], [-1.72, 8.81, 42.58], [-1.72, 8.81, 40.69], [-1.1, 10.65, 40.56], [0.12, 8.19, 40.56], [0.74, 10.03, 38.56], [-1.72, 8.81, 38.44], [-1.72, 8.8, 36.58], [-1.1, 10.65, 36.41], [0.12, 8.19, 36.41], [0.73, 10.04, 34.42], [-1.72, 8.8, 34.27], [-1.72, 8.8, 32.44], [-1.11, 10.63, 32.23], [0.12, 8.19, 32.25], [0.71, 10.03, 30.26], [-1.74, 8.75, 29.98], [-1.68, 8.93, 28.12], [-1.03, 10.63, 28.2], [0.06, 8.03, 27.84], [-0.49, 6.35, 46.71], [-2.95, 5.12, 46.68], [-2.95, 5.12, 44.79], [-2.33, 6.96, 44.71], [-1.1, 4.51, 44.71], [-0.49, 6.35, 42.66], [-2.95, 5.12, 42.58], [-2.95, 5.12, 40.69], [-2.33, 6.96, 40.56], [-1.1, 4.51, 40.56], [-0.49, 6.35, 38.56], [-2.95, 5.12, 38.43], [-2.95, 5.12, 36.58], [-2.33, 6.96, 36.41], [-1.1, 4.51, 36.41], [-0.49, 6.35, 34.43], [-2.94, 5.12, 34.27], [-2.95, 5.11, 32.43], [-2.33, 6.96, 32.24], [-1.1, 4.51, 32.25], [-0.49, 6.35, 30.3], [-2.95, 5.08, 30.05], [-3.07, 5.19, 28.23], [-2.24, 6.88, 27.88], [-1.06, 4.64, 28.12], [-1.72, 2.67, 46.71], [1.97, 7.58, 46.68], [1.97, 7.58, 44.79], [2.58, 9.42, 44.71], [3.81, 6.96, 44.71], [-1.72, 2.67, 42.66], [1.97, 7.58, 42.58], [1.97, 7.58, 40.69], [2.58, 9.42, 40.56], [3.81, 6.96, 40.56], [-1.72, 2.67, 38.56], [1.97, 7.58, 38.44], [1.97, 7.58, 36.58], [2.58, 9.42, 36.41], [3.81, 6.97, 36.41], [-1.71, 2.66, 34.42], [1.97, 7.58, 34.27], [1.97, 7.58, 32.44], [2.58, 9.42, 32.25], [3.8, 6.97, 32.23], [-1.7, 2.68, 30.25], [1.95, 7.66, 30.02], [2.09, 7.51, 28.21], [2.56, 9.43, 27.75], [3.81, 6.92, 28.22], [3.19, 5.12, 46.71], [0.74, 3.9, 46.68], [0.74, 3.89, 44.79], [1.35, 5.74, 44.71], [-3.56, 9.42, 44.71], [3.19, 5.12, 42.66], [0.74, 3.89, 42.58], [0.74, 3.89, 40.69], [1.35, 5.74, 40.56], [-3.56, 9.42, 40.56], [3.19, 5.12, 38.56], [0.74, 3.89, 38.43], [0.74, 3.9, 36.58], [1.35, 5.74, 36.41], [-3.56, 9.42, 36.41], [3.2, 5.13, 34.42], [0.74, 3.9, 34.26], [0.74, 3.89, 32.42], [1.36, 5.75, 32.24], [-3.55, 9.42, 32.25], [3.19, 5.1, 30.24], [0.78, 3.9, 30.08], [0.73, 3.74, 28.23], [1.26, 5.82, 28.04], [-3.56, 9.53, 27.93]], "largest_force_eV_per_A": 0.026}, "notes_on_the_results": {"warnings": ["Alone, the slab of BaTiO₃ carries a field, by which its bare levels were moved 0.29 eV.", "Alone, the slab of BaTiO₃ has states deep in its gap, as a face that isn't fully reconstructed does. Its bare levels, the dipole and the work may therefore be far from a real surface's, and so may the line-up where the crystals hardly bond.", "The joined cell has rearranged, moving an atom of F in SnF₃ by 3.2 Å, and another search could end elsewhere.", "The crystals have begun to react or mix, and the values include that. These atoms have lost at least half of their shortest bonds to their own crystal, and are bonded to the other: 1 Sn of SnF₃ (from F to O).", "In the joined cell, through much of the slab of SnF₃, some distances between neighbours have changed by about 1.0 Å beyond any strain, so it may no longer have the structure that is named.", "The film is thin, and has vacuum above it, so one under an electrode could keep more polarisation. Where the cell is wide enough, it may have lost its field by splitting into columns that are polarised in opposite directions, in a pattern that depends on the cell and can differ between the joined cell and the film alone. The comparison with measurements had nearly rigid films, and doesn't test a freed one.", "The pairs of endings were ranked with nearly rigid films, and another could come first if its film were freed too. The standard errors don't allow for that, or for a tie.", "In r²SCAN+rVV10 the joined cell has next to no gap, so charge may have passed between the crystals, which can keep the film polarised there. Its structure and bonding are less sure for that."], "why_null": "Values of valence_offset_eV, conduction_offset_eV, work_of_separation_J_per_m2, interface_dipole_eV and alignment that aren't known to be sound are left out."}, "run_times": ["structure search with the learned potential PET-MAD and D3 (205 atoms): 920 s on 16 vCPUs (AMD EPYC).", "r²SCAN+rVV10 potentials and edges of a bulk crystal in our DFT code, 2 runs (5 to 8 atoms): 5 to 17 s each on 16 vCPUs (AMD EPYC, Intel Xeon).", "HSE06 band edges of a bulk crystal in our DFT code, 2 runs (5 to 8 atoms): 7 to 19 s each on 16 vCPUs (AMD EPYC, Intel Xeon).", "r²SCAN+rVV10 relaxation of a slab in our DFT code, 2 runs (125 to 205 atoms): 1,213 to 4,022 s each on 16 vCPUs (AMD EPYC).", "r²SCAN+rVV10 single point of a slab in our DFT code (205 atoms): 1,335 s on 60 vCPUs (AMD EPYC).", "r²SCAN+rVV10 relaxation of a slab in our DFT code, 3 runs (80 to 205 atoms): 55 to 1,296 s each on 16 vCPUs (AMD EPYC).", "r²SCAN+rVV10 single point of a slab in our DFT code, 2 runs (80 to 125 atoms): 64 to 68 s each on 16 vCPUs (AMD EPYC).", "r²SCAN+rVV10 single point of a slab in our DFT code (125 atoms): 687 s on 16 vCPUs (AMD EPYC).", "r²SCAN+rVV10 single point of a slab in our DFT code (205 atoms): 786 s on 60 vCPUs (Intel Xeon).", "r²SCAN+rVV10 single point of a slab in our DFT code, 3 runs (205 atoms): 224 to 582 s each on 32 vCPUs (AMD EPYC, Intel Xeon).", "r²SCAN+rVV10 single point of a slab in our DFT code, 3 runs (80 to 125 atoms): 49 to 198 s each on 16 vCPUs (AMD EPYC, Intel Xeon).", "potentials and band edges of a bulk crystal in our DFT code, in r²SCAN+rVV10, 2 runs (5 to 8 atoms): 3 to 6 s each on 16 vCPUs (AMD EPYC).", "r²SCAN+rVV10 relaxation of a slab in our DFT code, by its own optimiser, 3 runs (125 to 205 atoms): 135 to 588 s each on 32 vCPUs (AMD EPYC, Intel Xeon).", "HSE06 band edges of SnF₃, at listed points and over the zone, in our DFT code (8 atoms): 15 s on 16 vCPUs (AMD EPYC).", "HSE06 band edges of BaTiO₃, at listed points and over the zone, in our DFT code (5 atoms): 12 s on 16 vCPUs (Intel Xeon)."]}